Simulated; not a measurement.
{"material": "P2₁2₁2₁ KAs(010) on P2₁/c As₂Se₃(010)", "family": "junctions of semiconductors and insulators", "design": {"substrate": "As2Se3", "film": "KAs", "fit": 1}, "method": "One abrupt interface between two stoichiometric slabs in vacuum, at 0 K, with the film strained to the substrate. Indices are on the axes of each space group's standard setting. Each crystal was relaxed beforehand in r²SCAN+rVV10 in VASP. The learned potential PET-MAD ranked its faces and endings, and with D3 chose the arrangement, and but for magnetic metals and some other magnets set the film's thinning and inner displacements and each slab's far face, which DFT holds as they are. r²SCAN+rVV10 in our DFT code (PAW, 480 eV, dipole correction) relaxed up to 6 Å on each side of the interface, and the same atoms of each slab alone, for up to three pairs of endings. The values are those of the pair with the highest work of separation less the cost of its two cuts, which is the potential's less what the bare slabs gain in DFT. Band edges are those of the unstrained bulk crystals in HSE06, plus any spin–orbit shift from r²SCAN in VASP, lined up by the atoms' potentials in each slab's middle, and followed to the interface along any field there.", "check_against_measurements": {"summary": "The valence offsets were compared with published measurements on 103 pairs, whatever face was measured, and the conduction offsets on 40, many of them derived from measured gaps. They were 0.91 and 0.93 eV off (root mean square). Half of the valence offsets were within 0.38 eV, but 19 missed by over 1 eV, and the worst by 3.9 eV. Sorted afterwards, those with a face that is said to be made neutral by a partly filled plane, or with a warning of a field, did no better than predicting no change, and those with a gap of over 6 eV were about 1.2 eV off. The work and the dipole are unchecked. About a fifth of the library was added after this comparison: most of its magnets, ordered alloys and semimetals, every crystal of over 24 atoms, and those with Pr, Nd or a noble gas.", "properties": {"valence offset": {"bar": "missed, with a mean error in a change of 0.92 eV, against a bar of 0.35 and 1.76 for predicting no change", "least_change_taken_as_resolved": "0.95 eV"}, "conduction offset": {"bar": "missed, with a mean error in a change of 0.70 eV, against a bar of 0.35 and 1.42 for predicting no change", "least_change_taken_as_resolved": "0.95 eV"}}}, "warnings": ["Nothing tests how far the two crystals would react in time, or whether this interface could be grown. Other faces, endings or oxygen contents can give very different values."], "caution": "Some of these results are doubtful; see the notes after them.", "substrate": {"formula": "As2Se3", "space_group": "P2_1/c", "lattice_lengths_A": [4.306, 9.982, 12.828], "face": "(010)", "cells_in_the_ending": 1, "outer_planes_before_relaxing": "Se₂, As₂Se at 1.0 Å, As₂Se at 2.2 Å, Se₂ at 3.0 Å", "on_the_relaxed_bare_face": "each element's outermost atom lies at a depth of 0.0 Å for Se and 0.8 Å for As", "hse06_gap_eV": 1.96, "r2scan_rvv10_gap_without_spin_orbit_coupling_eV": 1.47, "spin_orbit_coupling_included": true, "bare_ionisation_energy_eV": 5.66, "bare_electron_affinity_eV": 3.69}, "film": {"formula": "KAs", "space_group": "P2_12_12_1", "lattice_lengths_A": [6.401, 6.633, 11.551], "face": "(010)", "cells_in_the_ending": 1, "outer_planes_before_relaxing": "K, As at 1.1 Å, KAs at 1.8 Å, KAs at 2.9 Å (the cut goes through a plane of K₂As, and leaves it partly filled, with K)", "on_the_relaxed_bare_face": "each element's outermost atom lies at a depth of 0.0 Å for K and 1.0 Å for As", "note": "The lattice lengths are the unstrained crystal's, and the bare levels the strained film's.", "hse06_gap_eV": 1.35, "r2scan_rvv10_gap_without_spin_orbit_coupling_eV": 1.0, "spin_orbit_coupling_included": true, "bare_ionisation_energy_eV": 2.43, "bare_electron_affinity_eV": 1.08}, "fit": "2 cells of KAs(010) on 3 of As₂Se₃(010), with [001] along [101], in 156.6 Å² and 262 atoms; the film is strained by +5.0% and +0.9% in the plane and −1.9% along its normal", "values": {"valence_offset_eV": 1.37, "conduction_offset_eV": 0.75, "work_of_separation_J_per_m2": 0.33, "shortest_distance_across_A": 3.09, "interface_dipole_eV": -1.86, "alignment": "staggered (type II), with the lower conduction edge in As₂Se₃ and the higher valence edge in KAs"}, "standard_errors": {}, "definitions": {"valence_offset_eV": "The film's valence edge less the substrate's.", "conduction_offset_eV": "The film's conduction edge less the substrate's.", "work_of_separation_J_per_m2": "The energy to part the interface into two relaxed slabs, with the film still strained.", "shortest_distance_across_A": "The shortest distance between an atom of the substrate and one of the film.", "interface_dipole_eV": "How far joining raises the film's levels against the substrate's, from where a common vacuum level puts them."}, "search": ["the learned potential PET-MAD, with D3's dispersion, relaxed 32 placings, and has a work of separation of 0.45 J/m² for this one", "As₂Se₃ ends, before relaxing and in one cell of its face, in Se₂, As₂Se at 1.0 Å, As₂Se at 2.2 Å, Se₂ at 3.0 Å", "KAs ends, before relaxing and in one cell of its face, in K, As at 1.1 Å, KAs at 1.8 Å, KAs at 2.9 Å (the cut goes through a plane of K₂As, and leaves it partly filled, with K)", "KAs is chiral, and the search may have laid it in either hand"], "other_endings": [], "bonding": "shortest distance across 3.09 Å (K–Se, the film's atom first); contacts within 1.17 times their covalent radii and 0.7 Å of both atoms' shortest: K–Se 6.4 per nm² at 3.09–3.77 Å, K–As 3.2 per nm² at 3.13–3.71 Å", "structure": {"cell_A": [[-0.109, 12.122, 0.0], [-12.919, 0.0, 0.0], [0.0, 0.0, 61.44]], "symbols": "Se Se As As Se Se As As Se Se Se Se As As Se Se As As Se Se Se Se As As Se Se As As Se Se Se Se As As Se Se As As Se Se Se Se As As Se Se As As Se Se Se Se As As Se Se As As Se Se Se Se As As Se Se As As Se Se Se Se As As Se Se As As Se Se Se Se As As Se Se As As Se Se Se Se As As Se Se As As Se Se Se Se As As Se Se As As Se Se Se Se As As Se Se As As Se Se Se Se As As Se Se As As Se Se Se Se As As Se Se As As Se Se Se Se As As Se Se As As Se Se K As K As As K K As As K K As As K K As As K K As As K K As As K K As As K K As As K K As As K K As As K K As As K K As As K K As As K As K K As K As As K K As As K K As As K K As As K K As As K K As As K K As As K K As As K K As As K K As As K K As As K K As As K K As As K As K", "substrate_atoms": 150, "positions_from_the_learned_potential_A": [[-6.3, 10.37, 6.68], [-6.23, 4.96, 6.84], [-4.76, 12.05, 7.53], [-4.67, 3.3, 7.67], [-8.28, 7.64, 7.73], [-6.08, 1.57, 8.67], [-6.87, 9.35, 8.76], [-6.87, 6.02, 8.88], [-8.44, 11.0, 9.59], [-8.4, 4.33, 9.76], [-4.49, 7.92, 11.66], [-4.44, 1.18, 11.95], [-6.0, 6.2, 12.51], [-6.0, 2.86, 12.73], [-6.81, 10.65, 12.78], [-4.6, 4.59, 13.74], [-8.21, 8.92, 13.78], [-8.1, 0.13, 14.0], [-6.64, 7.25, 14.56], [-6.59, 1.86, 14.85], [-6.44, 10.26, 16.65], [-6.39, 4.88, 16.94], [-4.93, 11.99, 17.5], [-4.82, 3.2, 17.72], [-8.43, 7.53, 17.77], [-6.22, 1.47, 18.73], [-7.02, 9.26, 18.77], [-7.03, 5.93, 18.99], [-8.59, 10.94, 19.55], [-8.54, 4.2, 19.84], [-4.49, 7.92, 21.65], [-4.44, 1.18, 21.93], [-6.0, 6.2, 22.49], [-6.0, 2.86, 22.71], [-6.81, 10.65, 22.76], [-4.6, 4.59, 23.72], [-8.21, 8.92, 23.76], [-8.1, 0.13, 23.98], [-6.64, 7.25, 24.55], [-6.59, 1.86, 24.83], [-6.24, 10.53, 26.65], [-6.21, 4.9, 26.76], [-4.67, 0.09, 27.62], [-4.7, 3.25, 27.65], [-8.23, 7.7, 27.7], [-6.12, 1.63, 28.83], [-6.71, 9.36, 28.67], [-6.77, 6.02, 28.78], [-8.26, 10.99, 29.74], [-8.36, 4.41, 29.74], [-1.99, 10.37, 6.68], [-1.93, 4.96, 6.84], [-0.45, 12.05, 7.53], [-0.37, 3.3, 7.67], [-3.98, 7.64, 7.73], [-1.77, 1.57, 8.67], [-2.56, 9.35, 8.76], [-2.56, 6.02, 8.88], [-4.14, 11.0, 9.59], [-4.09, 4.33, 9.76], [-0.18, 7.92, 11.66], [-0.13, 1.18, 11.95], [-1.69, 6.2, 12.51], [-1.7, 2.86, 12.73], [-2.5, 10.65, 12.78], [-0.29, 4.59, 13.74], [-3.91, 8.92, 13.78], [-3.79, 0.13, 14.0], [-2.34, 7.25, 14.56], [-2.28, 1.86, 14.85], [-2.13, 10.26, 16.65], [-2.08, 4.88, 16.94], [-0.63, 11.99, 17.5], [-0.51, 3.2, 17.72], [-4.12, 7.53, 17.77], [-1.91, 1.47, 18.73], [-2.72, 9.26, 18.77], [-2.72, 5.93, 18.99], [-4.29, 10.94, 19.55], [-4.23, 4.2, 19.84], [-0.18, 7.92, 21.65], [-0.13, 1.18, 21.93], [-1.69, 6.2, 22.49], [-1.7, 2.86, 22.71], [-2.5, 10.65, 22.76], [-0.29, 4.59, 23.72], [-3.91, 8.92, 23.76], [-3.79, 0.13, 23.98], [-2.34, 7.25, 24.55], [-2.28, 1.86, 24.83], [-1.98, 10.49, 26.8], [-1.97, 4.92, 26.84], [-0.47, 12.1, 27.84], [-0.43, 3.28, 27.73], [-4.14, 7.67, 27.62], [-1.77, 1.62, 28.95], [-2.77, 9.33, 28.74], [-2.72, 6.03, 28.82], [-4.2, 11.05, 29.67], [-4.1, 4.29, 29.74], [-10.61, 10.37, 6.68], [-10.54, 4.96, 6.84], [-9.07, 12.05, 7.53], [-8.98, 3.3, 7.67], [-12.59, 7.64, 7.73], [-10.39, 1.57, 8.67], [-11.17, 9.35, 8.76], [-11.17, 6.02, 8.88], [-12.75, 11.0, 9.59], [-12.7, 4.33, 9.76], [-8.8, 7.92, 11.66], [-8.74, 1.18, 11.95], [-10.3, 6.2, 12.51], [-10.31, 2.86, 12.73], [-11.11, 10.65, 12.78], [-8.91, 4.59, 13.74], [-12.52, 8.92, 13.78], [-12.4, 0.13, 14.0], [-10.95, 7.25, 14.56], [-10.89, 1.86, 14.85], [-10.75, 10.26, 16.65], [-10.69, 4.88, 16.94], [-9.24, 11.99, 17.5], [-9.12, 3.2, 17.72], [-12.74, 7.53, 17.77], [-10.53, 1.47, 18.73], [-11.33, 9.26, 18.77], [-11.34, 5.93, 18.99], [-12.9, 10.94, 19.55], [-12.85, 4.2, 19.84], [-8.8, 7.92, 21.65], [-8.74, 1.18, 21.93], [-10.3, 6.2, 22.49], [-10.31, 2.86, 22.71], [-11.11, 10.65, 22.76], [-8.91, 4.59, 23.72], [-12.52, 8.92, 23.76], [-12.4, 0.13, 23.98], [-10.95, 7.25, 24.55], [-10.89, 1.86, 24.83], [-10.6, 10.45, 26.91], [-10.55, 4.94, 26.89], [-8.98, 0.02, 27.74], [-9.01, 3.27, 27.7], [-12.57, 7.71, 27.88], [-10.36, 1.62, 28.92], [-11.16, 9.34, 28.97], [-11.11, 6.06, 28.94], [-12.79, 10.95, 29.9], [-12.73, 4.43, 29.76], [-5.06, 6.77, 54.76], [-1.87, 7.08, 53.7], [-3.33, 9.98, 53.07], [-6.67, 8.78, 52.86], [-3.47, 6.15, 51.98], [-6.8, 5.04, 51.65], [-3.96, 2.42, 51.57], [-5.1, 7.88, 51.19], [-7.24, 1.82, 50.53], [-1.95, 8.44, 50.08], [-5.84, 11.04, 50.15], [-2.49, 0.09, 49.81], [-5.71, 2.66, 48.76], [-2.5, 3.87, 48.56], [-5.26, 6.38, 48.34], [-4.04, 0.91, 48.05], [-2.01, 6.96, 47.23], [-7.24, 0.33, 46.93], [-3.59, 9.93, 46.71], [-6.81, 8.7, 46.51], [-3.56, 6.06, 45.5], [-6.78, 4.82, 45.31], [-4.02, 2.32, 45.08], [-5.25, 7.79, 44.8], [-7.27, 1.73, 43.96], [-2.05, 8.38, 43.68], [-5.81, 10.88, 43.45], [-2.6, 12.12, 43.26], [-5.72, 2.65, 42.24], [-2.5, 3.87, 42.05], [-5.26, 6.38, 41.83], [-4.04, 0.91, 41.54], [-2.01, 6.96, 40.72], [-7.24, 0.33, 40.42], [-3.59, 9.93, 40.21], [-6.81, 8.7, 40.0], [-3.56, 6.06, 38.99], [-6.78, 4.82, 38.8], [-4.02, 2.32, 38.57], [-5.25, 7.79, 38.29], [-7.27, 1.73, 37.45], [-2.05, 8.38, 37.17], [-5.88, 10.89, 36.69], [-2.52, 12.08, 36.66], [-5.68, 2.39, 35.62], [-2.47, 3.57, 35.23], [-4.97, 6.22, 35.5], [-3.94, 0.73, 34.9], [-1.7, 6.78, 34.5], [-6.01, 0.02, 32.19], [-3.22, 9.7, 33.82], [-6.48, 8.59, 33.66], [-3.26, 6.07, 32.74], [-6.28, 4.7, 32.26], [-4.91, 7.73, 31.94], [-1.15, 7.81, 30.98], [-11.52, 6.77, 54.76], [-8.33, 7.08, 53.7], [-9.79, 9.98, 53.07], [-0.21, 8.78, 52.86], [-9.93, 6.15, 51.98], [-0.34, 5.04, 51.65], [-10.42, 2.42, 51.57], [-11.56, 7.88, 51.19], [-0.78, 1.82, 50.53], [-8.41, 8.44, 50.08], [-12.3, 11.04, 50.15], [-8.95, 0.09, 49.81], [-12.17, 2.66, 48.76], [-8.96, 3.87, 48.56], [-11.72, 6.38, 48.34], [-10.5, 0.91, 48.05], [-8.47, 6.96, 47.23], [-0.78, 0.33, 46.93], [-10.05, 9.93, 46.71], [-0.35, 8.7, 46.51], [-10.02, 6.06, 45.5], [-0.32, 4.82, 45.31], [-10.48, 2.32, 45.08], [-11.71, 7.79, 44.8], [-0.81, 1.73, 43.96], [-8.5, 8.38, 43.68], [-12.27, 10.88, 43.45], [-9.06, 12.12, 43.26], [-12.18, 2.65, 42.24], [-8.96, 3.87, 42.05], [-11.72, 6.38, 41.83], [-10.5, 0.91, 41.54], [-8.47, 6.96, 40.72], [-0.78, 0.33, 40.42], [-10.05, 9.93, 40.21], [-0.35, 8.7, 40.0], [-10.02, 6.06, 38.99], [-0.32, 4.82, 38.8], [-10.48, 2.32, 38.57], [-11.71, 7.79, 38.29], [-0.81, 1.73, 37.45], [-8.5, 8.38, 37.17], [-12.3, 10.85, 36.91], [-9.06, 12.11, 36.82], [-12.17, 2.48, 35.69], [-8.76, 3.43, 35.06], [-11.42, 6.15, 35.66], [-10.49, 0.75, 35.05], [-8.01, 6.79, 34.51], [-0.31, 0.15, 33.25], [-9.6, 9.95, 33.85], [-12.93, 8.55, 33.97], [-9.7, 5.9, 33.01], [-12.72, 4.55, 32.82], [-11.31, 7.62, 32.32], [-8.41, 7.9, 31.0]], "relaxed_positions_A": [[-6.3, 10.37, 6.68], [-6.23, 4.96, 6.84], [-4.76, 12.05, 7.53], [-4.67, 3.3, 7.67], [-8.28, 7.64, 7.73], [-6.08, 1.57, 8.67], [-6.87, 9.35, 8.76], [-6.87, 6.02, 8.88], [-8.44, 11.0, 9.59], [-8.4, 4.33, 9.76], [-4.49, 7.92, 11.66], [-4.44, 1.18, 11.95], [-6.0, 6.2, 12.51], [-6.0, 2.86, 12.73], [-6.81, 10.65, 12.78], [-4.6, 4.59, 13.74], [-8.21, 8.92, 13.78], [-8.1, 0.13, 14.0], [-6.64, 7.25, 14.56], [-6.59, 1.86, 14.85], [-6.44, 10.26, 16.65], [-6.39, 4.88, 16.94], [-4.93, 11.99, 17.5], [-4.82, 3.2, 17.72], [-8.43, 7.53, 17.77], [-6.22, 1.47, 18.73], [-7.02, 9.26, 18.77], [-7.03, 5.93, 18.99], [-8.59, 10.94, 19.55], [-8.54, 4.2, 19.84], [-4.49, 7.92, 21.65], [-4.44, 1.18, 21.93], [-6.0, 6.2, 22.49], [-6.0, 2.86, 22.71], [-6.81, 10.65, 22.76], [-4.6, 4.59, 23.72], [-8.21, 8.92, 23.76], [-8.1, 0.13, 23.98], [-6.64, 7.25, 24.55], [-6.59, 1.86, 24.83], [-6.28, 10.51, 26.6], [-6.27, 4.86, 26.8], [-4.69, 0.07, 27.56], [-4.7, 3.25, 27.66], [-8.23, 7.68, 27.71], [-6.12, 1.61, 28.8], [-6.71, 9.38, 28.67], [-6.81, 5.99, 28.85], [-8.29, 11.0, 29.69], [-8.45, 4.42, 29.8], [-1.99, 10.37, 6.68], [-1.93, 4.96, 6.84], [-0.45, 12.05, 7.53], [-0.37, 3.3, 7.67], [-3.98, 7.64, 7.73], [-1.77, 1.57, 8.67], [-2.56, 9.35, 8.76], [-2.56, 6.02, 8.88], [-4.14, 11.0, 9.59], [-4.09, 4.33, 9.76], [-0.18, 7.92, 11.66], [-0.13, 1.18, 11.95], [-1.69, 6.2, 12.51], [-1.7, 2.86, 12.73], [-2.5, 10.65, 12.78], [-0.29, 4.59, 13.74], [-3.91, 8.92, 13.78], [-3.79, 0.13, 14.0], [-2.34, 7.25, 14.56], [-2.28, 1.86, 14.85], [-2.13, 10.26, 16.65], [-2.08, 4.88, 16.94], [-0.63, 11.99, 17.5], [-0.51, 3.2, 17.72], [-4.12, 7.53, 17.77], [-1.91, 1.47, 18.73], [-2.72, 9.26, 18.77], [-2.72, 5.93, 18.99], [-4.29, 10.94, 19.55], [-4.23, 4.2, 19.84], [-0.18, 7.92, 21.65], [-0.13, 1.18, 21.93], [-1.69, 6.2, 22.49], [-1.7, 2.86, 22.71], [-2.5, 10.65, 22.76], [-0.29, 4.59, 23.72], [-3.91, 8.92, 23.76], [-3.79, 0.13, 23.98], [-2.34, 7.25, 24.55], [-2.28, 1.86, 24.83], [-2.04, 10.48, 26.77], [-2.01, 4.88, 26.87], [-0.5, 12.08, 27.78], [-0.43, 3.28, 27.74], [-4.12, 7.63, 27.61], [-1.79, 1.6, 28.91], [-2.81, 9.33, 28.75], [-2.72, 6.01, 28.89], [-4.29, 11.0, 29.65], [-4.13, 4.31, 29.8], [-10.61, 10.37, 6.68], [-10.54, 4.96, 6.84], [-9.07, 12.05, 7.53], [-8.98, 3.3, 7.67], [-12.59, 7.64, 7.73], [-10.39, 1.57, 8.67], [-11.17, 9.35, 8.76], [-11.17, 6.02, 8.88], [-12.75, 11.0, 9.59], [-12.7, 4.33, 9.76], [-8.8, 7.92, 11.66], [-8.74, 1.18, 11.95], [-10.3, 6.2, 12.51], [-10.31, 2.86, 12.73], [-11.11, 10.65, 12.78], [-8.91, 4.59, 13.74], [-12.52, 8.92, 13.78], [-12.4, 0.13, 14.0], [-10.95, 7.25, 14.56], [-10.89, 1.86, 14.85], [-10.75, 10.26, 16.65], [-10.69, 4.88, 16.94], [-9.24, 11.99, 17.5], [-9.12, 3.2, 17.72], [-12.74, 7.53, 17.77], [-10.53, 1.47, 18.73], [-11.33, 9.26, 18.77], [-11.34, 5.93, 18.99], [-12.9, 10.94, 19.55], [-12.85, 4.2, 19.84], [-8.8, 7.92, 21.65], [-8.74, 1.18, 21.93], [-10.3, 6.2, 22.49], [-10.31, 2.86, 22.71], [-11.11, 10.65, 22.76], [-8.91, 4.59, 23.72], [-12.52, 8.92, 23.76], [-12.4, 0.13, 23.98], [-10.95, 7.25, 24.55], [-10.89, 1.86, 24.83], [-10.64, 10.44, 26.85], [-10.61, 4.91, 26.94], [-9.02, 0.0, 27.65], [-9.03, 3.28, 27.7], [-12.54, 7.69, 27.92], [-10.38, 1.6, 28.87], [-11.16, 9.36, 29.0], [-11.14, 6.03, 29.07], [-12.81, 10.94, 29.86], [-12.82, 4.46, 29.81], [-5.03, 6.73, 54.75], [-1.84, 7.04, 53.68], [-3.31, 9.95, 53.06], [-6.65, 8.74, 52.85], [-3.45, 6.12, 51.96], [-6.77, 5.0, 51.63], [-3.93, 2.38, 51.56], [-5.07, 7.85, 51.18], [-7.21, 1.78, 50.52], [-1.92, 8.41, 50.06], [-5.81, 11.0, 50.13], [-2.46, 0.05, 49.79], [-5.68, 2.62, 48.74], [-2.48, 3.84, 48.55], [-5.23, 6.34, 48.33], [-4.02, 0.87, 48.03], [-1.98, 6.92, 47.21], [-7.21, 0.29, 46.91], [-3.56, 9.9, 46.7], [-6.78, 8.66, 46.5], [-3.53, 6.02, 45.49], [-6.75, 4.78, 45.3], [-4.0, 2.29, 45.07], [-5.22, 7.76, 44.78], [-7.24, 1.7, 43.95], [-2.02, 8.34, 43.66], [-5.78, 10.85, 43.44], [-2.57, 12.08, 43.24], [-5.69, 2.61, 42.23], [-2.48, 3.84, 42.04], [-5.23, 6.34, 41.82], [-4.02, 0.87, 41.52], [-1.98, 6.92, 40.7], [-7.21, 0.29, 40.4], [-3.56, 9.9, 40.19], [-6.78, 8.66, 39.99], [-3.53, 6.02, 38.98], [-6.75, 4.78, 38.79], [-4.0, 2.29, 38.56], [-5.22, 7.76, 38.27], [-7.24, 1.7, 37.44], [-2.02, 8.34, 37.15], [-5.88, 10.86, 36.7], [-2.49, 12.05, 36.62], [-5.68, 2.37, 35.58], [-2.48, 3.58, 35.27], [-4.98, 6.2, 35.49], [-3.93, 0.71, 34.86], [-1.68, 6.75, 34.37], [-6.1, -0.05, 32.4], [-3.26, 9.65, 33.87], [-6.47, 8.64, 33.62], [-3.29, 6.08, 32.62], [-6.27, 4.62, 32.37], [-4.98, 7.76, 31.83], [-1.18, 7.88, 31.0], [-11.49, 6.73, 54.75], [-8.3, 7.04, 53.68], [-9.77, 9.95, 53.06], [-0.19, 8.74, 52.85], [-9.9, 6.12, 51.96], [-0.31, 5.0, 51.63], [-10.39, 2.38, 51.56], [-11.53, 7.85, 51.18], [-0.75, 1.78, 50.52], [-8.38, 8.41, 50.06], [-12.27, 11.0, 50.13], [-8.92, 0.05, 49.79], [-12.14, 2.62, 48.74], [-8.93, 3.84, 48.55], [-11.69, 6.34, 48.33], [-10.48, 0.87, 48.03], [-8.44, 6.92, 47.21], [-0.76, 0.29, 46.91], [-10.02, 9.9, 46.7], [-0.32, 8.66, 46.5], [-9.99, 6.02, 45.49], [-0.29, 4.78, 45.3], [-10.46, 2.29, 45.07], [-11.68, 7.76, 44.78], [-0.78, 1.7, 43.95], [-8.48, 8.34, 43.66], [-12.24, 10.85, 43.44], [-9.03, 12.08, 43.24], [-12.15, 2.61, 42.23], [-8.93, 3.84, 42.04], [-11.69, 6.34, 41.82], [-10.48, 0.87, 41.52], [-8.44, 6.92, 40.7], [-0.76, 0.29, 40.4], [-10.02, 9.9, 40.19], [-0.32, 8.66, 39.99], [-9.99, 6.02, 38.98], [-0.29, 4.78, 38.79], [-10.46, 2.29, 38.56], [-11.68, 7.76, 38.27], [-0.78, 1.7, 37.44], [-8.48, 8.34, 37.15], [-12.27, 10.81, 36.96], [-9.04, 12.08, 36.77], [-12.15, 2.49, 35.69], [-8.77, 3.45, 35.13], [-11.38, 6.13, 35.63], [-10.48, 0.75, 35.01], [-8.01, 6.81, 34.43], [-0.47, 0.11, 33.58], [-9.68, 9.92, 33.88], [-12.89, 8.51, 33.88], [-9.62, 5.87, 32.89], [-12.6, 4.41, 32.89], [-11.31, 7.54, 32.17], [-8.36, 7.99, 31.01]], "largest_force_eV_per_A": 0.053}, "notes_on_the_results": {"warnings": ["KAs's bare levels, and so the dipole, are those of its partly filled plane, and may be far from a real surface's. So may the line-up, where the crystals hardly bond.", "The joined cell has rearranged, moving an atom of K in KAs by 1.9 Å, and another search could end elsewhere."]}, "run_times": ["structure search with the learned potential PET-MAD and D3 (262 atoms): 448 s on 16 vCPUs (AMD EPYC).", "r²SCAN+rVV10 potentials and edges of a bulk crystal in our DFT code, 2 runs (16 to 20 atoms): 7 to 16 s each on 16 vCPUs (AMD EPYC, Intel Xeon).", "HSE06 band edges of a bulk crystal in our DFT code, 2 runs (16 to 20 atoms): 13 to 35 s each on 16 vCPUs (AMD EPYC).", "r²SCAN+rVV10 relaxation of a slab in our DFT code (262 atoms): 1,559 s on 60 vCPUs (Intel Xeon).", "r²SCAN+rVV10 single point of a slab in our DFT code (262 atoms): 832 s on 60 vCPUs (Intel Xeon).", "r²SCAN+rVV10 relaxation of a slab in our DFT code, 2 runs (112 to 150 atoms): 339 to 393 s each on 16 vCPUs (Intel Xeon).", "r²SCAN+rVV10 single point of a slab in our DFT code, 2 runs (112 to 150 atoms): 138 to 262 s each on 16 vCPUs (Intel Xeon).", "r²SCAN+rVV10 relaxation of a slab in our DFT code, with no result as it stopped with an error, 2 runs: 412 to 452 s each on 16 vCPUs (Intel Xeon).", "r²SCAN+rVV10 single point of a slab in our DFT code, with no result as it stopped with an error, 2 runs: 801 to 1,518 s each on 16 vCPUs (Intel Xeon)."]}